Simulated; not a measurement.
{"material": "P6₃/mmc Zr(10-11) on R3m GeTe(11-20)", "family": "metals on semiconductors and insulators", "design": {"substrate": "GeTe", "film": "Zr", "fit": 1}, "method": "One abrupt interface between two stoichiometric slabs in vacuum, at 0 K, with the film strained to the substrate. Indices are on the axes of each space group's standard setting. Each crystal was relaxed beforehand in r²SCAN+rVV10 in VASP. The learned potential PET-MAD ranked its faces and endings, and with D3 chose the arrangement, and but for magnetic metals and some other magnets set the film's thinning and inner displacements and each slab's far face, which DFT holds as they are. r²SCAN+rVV10 in our DFT code (PAW, 480 eV, dipole correction) relaxed up to 6 Å on each side of the interface, and the same atoms of each slab alone, for up to three pairs of endings. The values are those of the pair with the highest work of separation less the cost of its two cuts, which is the potential's less what the bare slabs gain in DFT. Band edges are those of the unstrained bulk crystals in HSE06, plus any spin–orbit shift, lined up by the atoms' potentials in each slab's middle, and followed to the interface along any field there. The spin–orbit shifts of GeTe are HSE06's own, on that build. They're how far the whole zone's edges move, against the mean potential, when the coupling is turned on.", "check_against_measurements": {"summary": "The barriers were compared with published measurements on 249 pairs, whatever face was measured and with a pair's two barriers related by its measured gap, and were 0.45 eV off for electrons and 0.53 for holes (root mean square), with the largest misses on wide gaps. Their differences between two substrates under one metal beat predicting none, though for electrons only narrowly without the gaps of over 5 eV, but those between two metals on one substrate didn't: they were 0.44 eV off against 0.38, though 70% of those measured at 0.2 eV or more had the right sign. The works were compared with those of 62 pairs, mostly from liquid drops on ceramics or glass and then raised by 28% (the median by which the solid metals' calculated surface energies exceed their liquids' measured surface tensions), and were 0.76 J/m² too high on average, most of all on nitrides, SiC and diamond, and their differences were worse than predicting none (1.04 against 0.54 J/m²). The dipole is unchecked. Where two metals' barriers were calculated to differ by 0.65 eV or more, the measured difference was typically a third of that, so a ranking of metals is the calculation's, and may not hold in real contacts. The 25 electron barriers that were calculated at 0.6 eV or less, with 1.5 eV or more for holes, were 0.5 eV too low on average. About a fifth of the library was added after this comparison: most of its magnets, ordered alloys and semimetals, every crystal of over 24 atoms, and those with Pr, Nd or a noble gas. Eleven electron barriers with those metals, seven of them Cr's, were then 0.77 eV off, or 0.43 without Cr on BN, which was 2.2 eV too low. Three more were stopped unfinished.", "properties": {"electron barrier": {"bar": "missed, with an error in a change of substrate of 0.63 eV, against a bar of 0.40 and 1.31 for predicting no change", "least_change_taken_as_resolved": "0.65 eV"}, "hole barrier": {"bar": "missed, with an error in a change of substrate of 0.80 eV, against a bar of 0.40 and 1.71 for predicting no change", "least_change_taken_as_resolved": "0.8 eV"}}, "failed": {"a barrier's change between two metals on one substrate": "an error of 0.44 eV, against a bar of 0.40 and 0.38 for predicting no change", "work of separation": "an error in a change of 1.04 J/m², against a bar of 0.45 and 0.54 for predicting no change"}}, "known_limit": "Against measurements of liquid metals on crystals with a gap, this method's works of separation did worse than predicting no change. They are those of ideal, clean faces, and can be many times the measured ones, above all on diamond, SiC and nitrides. Our DFT code often warns that a k-mesh, which is shifted off Γ, lacks the crystal's symmetry. For 107 bulk crystals with that warning, the HSE06 gaps were within 0.1 eV of VASP's. Its effect on the slabs is untested.", "warnings": ["Nothing tests how far the two crystals would react in time, or whether this interface could be grown. Other faces, endings or oxygen contents can give very different values."], "caution": "Some of these results are doubtful; see the notes after them.", "substrate": {"formula": "GeTe", "space_group": "R3m", "lattice_lengths_A": [4.177, 4.177, 10.751], "face": "(11-20)", "cells_in_the_ending": 1, "outer_planes_before_relaxing": "GeTe, GeTe at 2.1 Å", "on_the_relaxed_bare_face": "each element's outermost atom lies at a depth of 0.0 Å for Te and 0.2 Å for Ge", "hse06_gap_eV": 0.6, "r2scan_rvv10_gap_without_spin_orbit_coupling_eV": 0.55, "spin_orbit_coupling_included": true, "bare_ionisation_energy_eV": 4.65, "bare_electron_affinity_eV": 4.05}, "film": {"formula": "Zr", "space_group": "P6_3/mmc", "lattice_lengths_A": [3.236, 3.236, 5.14], "face": "(10-11)", "cells_in_the_ending": 1, "outer_planes_before_relaxing": "Zr, Zr at 0.4 Å, Zr at 2.5 Å, Zr at 2.9 Å", "note": "The lattice lengths are the unstrained crystal's, and the bare levels the strained film's.", "bare_work_function_eV": 3.81}, "fit": "4 cells of Zr(10-11) on 3 of GeTe(11-20), with [01-1-1] along [1-102], in 77.8 Å² and 106 atoms; the film is strained by +3.9% and −1.2% in the plane and −1.3% along its normal", "values": {"electron_barrier_eV": 0.31, "hole_barrier_eV": 0.3, "work_of_separation_J_per_m2": 3.36, "shortest_distance_across_A": 2.73, "interface_dipole_eV": -0.55}, "standard_errors": {}, "definitions": {"electron_barrier_eV": "The substrate's conduction edge less the Fermi level.", "hole_barrier_eV": "The Fermi level less the substrate's valence edge.", "work_of_separation_J_per_m2": "The energy to part the interface into two relaxed slabs, with the film still strained.", "shortest_distance_across_A": "The shortest distance between an atom of the substrate and one of the film.", "interface_dipole_eV": "How far joining raises the film's levels against the substrate's, from where a common vacuum level puts them."}, "search": ["the learned potential PET-MAD, with D3's dispersion, relaxed 32 placings, and has a work of separation of 2.82 J/m² for this one", "GeTe ends, before relaxing and in one cell of its face, in GeTe, GeTe at 2.1 Å", "Zr ends, before relaxing and in one cell of its face, in Zr, Zr at 0.4 Å, Zr at 2.5 Å, Zr at 2.9 Å"], "other_endings": [], "bonding": "shortest distance across 2.73 Å (Zr–Ge, the film's atom first); contacts within 1.17 times their covalent radii and 0.7 Å of both atoms' shortest: Zr–Ge 28.3 per nm² at 2.73–3.44 Å, Zr–Te 19.3 per nm² at 2.82–3.18 Å", "structure": {"cell_A": [[4.6, 6.002, 0.0], [-8.358, 6.002, 0.0], [0.0, 0.0, 46.08]], "symbols": "Ge Te Ge Te Ge Te Ge Te Ge Te Ge Te Ge Te Ge Te Ge Te Ge Te Ge Te Ge Te Ge Te Ge Te Ge Te Ge Te Ge Te Ge Te Ge Te Ge Te Ge Te Ge Te Ge Te Ge Te Ge Te Ge Te Ge Te Ge Te Ge Te Ge Te Ge Te Ge Te Ge Te Zr Zr Zr Zr Zr Zr Zr Zr Zr Zr Zr Zr Zr Zr Zr Zr Zr Zr Zr Zr Zr Zr Zr Zr Zr Zr Zr Zr Zr Zr Zr Zr Zr Zr Zr Zr Zr Zr Zr Zr", "substrate_atoms": 66, "positions_from_the_learned_potential_A": [[-4.34, 6.07, 6.85], [0.07, 8.76, 6.58], [-1.96, 8.94, 8.46], [-6.56, 5.78, 8.65], [-4.13, 6.08, 10.92], [0.1, 8.8, 10.85], [-1.76, 8.99, 12.91], [-6.51, 5.79, 12.91], [-4.06, 5.99, 15.0], [0.11, 8.8, 15.0], [-1.76, 8.99, 17.09], [-6.51, 5.79, 17.09], [-4.06, 5.99, 19.17], [0.11, 8.8, 19.17], [-1.76, 8.99, 21.26], [-6.51, 5.79, 21.26], [-4.23, 5.97, 23.58], [0.16, 8.79, 23.4], [-1.92, 9.06, 25.3], [-6.56, 5.79, 25.55], [-2.33, 6.09, 28.34], [-0.17, 9.06, 27.61], [4.3, 6.07, 6.85], [-4.25, 8.76, 6.58], [2.08, 2.94, 8.46], [2.08, 5.78, 8.65], [-0.09, 0.08, 10.92], [-4.22, 8.8, 10.85], [2.28, 2.99, 12.91], [2.13, 5.79, 12.91], [4.58, 5.99, 15.0], [-4.21, 8.8, 15.0], [2.28, 2.99, 17.09], [2.13, 5.79, 17.09], [4.58, 5.99, 19.17], [-4.21, 8.8, 19.17], [2.28, 2.99, 21.26], [2.13, 5.79, 21.26], [4.46, 5.95, 23.58], [-4.21, 8.8, 23.37], [2.15, 3.06, 25.32], [2.14, 5.78, 25.51], [4.06, 6.11, 28.63], [-4.25, 8.71, 27.33], [-0.02, 6.07, 6.85], [-0.21, 2.76, 6.58], [-2.24, 2.94, 8.46], [-2.24, 5.78, 8.65], [0.19, 6.08, 10.92], [-0.18, 2.79, 10.85], [-2.04, 2.99, 12.91], [-2.19, 5.79, 12.91], [0.26, 5.99, 15.0], [-0.17, 2.79, 15.0], [-2.04, 2.99, 17.09], [-2.19, 5.79, 17.09], [0.26, 5.99, 19.17], [-0.17, 2.79, 19.17], [-2.04, 2.99, 21.26], [-2.19, 5.79, 21.26], [0.22, 5.95, 23.49], [-0.2, 2.8, 23.4], [-2.18, 3.06, 25.34], [-2.11, 5.84, 25.54], [0.33, 6.02, 28.71], [-0.12, 2.8, 27.65], [0.6, 7.1, 39.5], [0.91, 3.77, 39.11], [2.29, 5.81, 37.27], [-5.73, 8.54, 36.78], [0.87, 4.39, 34.78], [2.39, 7.17, 34.37], [-5.82, 9.09, 32.31], [0.85, 5.74, 31.73], [2.11, 7.78, 29.45], [2.26, 4.24, 29.0], [-0.76, 1.1, 39.5], [-4.21, 9.77, 39.11], [-7.43, 5.81, 37.27], [-2.49, 8.54, 36.78], [-4.25, 10.4, 34.78], [-7.33, 7.17, 34.37], [-2.64, 9.12, 32.35], [3.92, 5.75, 31.58], [1.08, 1.61, 30.14], [-2.49, 10.33, 29.18], [-5.88, 7.1, 39.5], [-0.97, 9.77, 39.11], [-4.19, 5.81, 37.27], [0.75, 8.54, 36.78], [-5.61, 4.39, 34.78], [-4.09, 7.17, 34.37], [-3.82, 2.93, 32.34], [-5.71, 5.74, 32.0], [-4.15, 7.67, 30.01], [-3.96, 4.59, 29.81], [-2.64, 7.1, 39.5], [-2.33, 3.77, 39.11], [-0.95, 5.81, 37.27], [-0.62, 2.54, 36.78], [-2.37, 4.39, 34.78], [-0.85, 7.17, 34.37], [-0.71, 2.87, 32.51], [-2.46, 5.85, 32.18], [-1.07, 7.74, 30.19], [-1.06, 4.21, 30.01]], "relaxed_positions_A": [[-4.34, 6.07, 6.85], [0.07, 8.76, 6.58], [-1.96, 8.94, 8.46], [-6.56, 5.78, 8.65], [-4.13, 6.08, 10.92], [0.1, 8.8, 10.85], [-1.76, 8.99, 12.91], [-6.51, 5.79, 12.91], [-4.06, 5.99, 15.0], [0.11, 8.8, 15.0], [-1.76, 8.99, 17.09], [-6.51, 5.79, 17.09], [-4.06, 5.99, 19.17], [0.11, 8.8, 19.17], [-1.76, 8.99, 21.26], [-6.51, 5.79, 21.26], [-3.99, 5.86, 23.42], [0.24, 8.79, 23.29], [-1.72, 8.94, 25.26], [-6.55, 5.77, 25.69], [-2.73, 5.9, 29.17], [0.2, 8.97, 27.57], [4.3, 6.07, 6.85], [-4.25, 8.76, 6.58], [2.08, 2.94, 8.46], [2.08, 5.78, 8.65], [-0.09, 0.08, 10.92], [-4.22, 8.8, 10.85], [2.28, 2.99, 12.91], [2.13, 5.79, 12.91], [4.58, 5.99, 15.0], [-4.21, 8.8, 15.0], [2.28, 2.99, 17.09], [2.13, 5.79, 17.09], [4.58, 5.99, 19.17], [-4.21, 8.8, 19.17], [2.28, 2.99, 21.26], [2.13, 5.79, 21.26], [4.53, 5.89, 23.5], [-4.18, 8.75, 23.39], [2.17, 2.56, 25.17], [2.0, 5.84, 25.57], [2.82, 4.56, 30.16], [-3.82, 8.89, 27.27], [-0.02, 6.07, 6.85], [-0.21, 2.76, 6.58], [-2.24, 2.94, 8.46], [-2.24, 5.78, 8.65], [0.19, 6.08, 10.92], [-0.18, 2.79, 10.85], [-2.04, 2.99, 12.91], [-2.19, 5.79, 12.91], [0.26, 5.99, 15.0], [-0.17, 2.79, 15.0], [-2.04, 2.99, 17.09], [-2.19, 5.79, 17.09], [0.26, 5.99, 19.17], [-0.17, 2.79, 19.17], [-2.04, 2.99, 21.26], [-2.19, 5.79, 21.26], [0.08, 5.9, 23.54], [-0.1, 2.78, 23.35], [-2.15, 3.08, 25.22], [-2.11, 5.83, 25.45], [-0.37, 5.09, 29.88], [-0.54, 2.23, 27.58], [0.59, 7.54, 39.56], [0.9, 4.2, 39.16], [2.28, 6.24, 37.33], [-5.74, 8.98, 36.83], [0.86, 4.83, 34.83], [2.38, 7.6, 34.43], [-5.82, 9.47, 32.65], [1.01, 6.27, 31.96], [1.83, 6.55, 28.58], [1.9, 3.83, 27.62], [-0.77, 1.53, 39.56], [-4.22, 10.2, 39.16], [-7.44, 6.24, 37.33], [-2.5, 8.98, 36.83], [-4.26, 10.83, 34.83], [-7.34, 7.6, 34.43], [-2.59, 9.52, 32.28], [4.09, 6.38, 31.81], [0.94, 2.39, 30.2], [-3.46, 11.53, 28.47], [-5.89, 7.54, 39.56], [-0.98, 10.2, 39.16], [-4.2, 6.24, 37.33], [0.73, 8.98, 36.83], [-5.62, 4.83, 34.83], [-4.1, 7.6, 34.43], [-4.04, 3.47, 32.35], [-5.69, 6.4, 32.14], [-4.22, 8.11, 29.97], [-5.21, 4.92, 29.79], [-2.65, 7.54, 39.56], [-2.34, 4.2, 39.16], [-0.96, 6.24, 37.33], [-0.63, 2.97, 36.83], [-2.38, 4.83, 34.83], [-0.86, 7.6, 34.43], [-0.73, 3.5, 32.51], [-2.42, 6.13, 31.99], [-0.92, 7.85, 29.93], [-2.36, 3.17, 29.84]], "largest_force_eV_per_A": 0.041}, "notes_on_the_results": {"warnings": ["The joined cell has rearranged, moving an atom of Ge in GeTe by 3.5 Å and an atom of Zr in Zr by 2.4 Å, and another search could end elsewhere.", "The crystals have begun to react or mix, and the values include that. These atoms have lost at least half of their shortest bonds to their own crystal, and are bonded to the other: 3 Ge of GeTe (from Te to Zr), 1 Te of GeTe (from Ge to Zr) and 1 Zr of Zr (from Zr to Ge).", "The comparison with measurements had no search of the whole zone, and took every spin–orbit shift from r²SCAN, so it doesn't test how the edges of GeTe are found here."]}, "run_times": ["structure search with the learned potential PET-MAD and D3 (106 atoms): 309 s on 16 vCPUs (Intel Xeon).", "r²SCAN+rVV10 potentials and edges of a bulk crystal in our DFT code (2 atoms): 11 s on 16 vCPUs (AMD EPYC).", "HSE06 band edges of a bulk crystal in our DFT code (2 atoms): 11 s on 16 vCPUs (AMD EPYC).", "r²SCAN+rVV10 relaxation of a slab in our DFT code, 3 runs (40 to 106 atoms): 58 to 720 s each on 16 vCPUs (AMD EPYC).", "r²SCAN+rVV10 single point of a slab in our DFT code, 3 runs (40 to 106 atoms): 32 to 231 s each on 16 vCPUs (AMD EPYC).", "HSE06 band edges of GeTe, at listed points and over the zone, in our DFT code (2 atoms): 11 s on 16 vCPUs (AMD EPYC).", "HSE06 band edges of GeTe over the zone, without and with spin–orbit coupling, each started from r²SCAN, in our DFT code (2 atoms): 110 s on 16 vCPUs (Intel Xeon)."]}